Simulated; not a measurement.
{"formula": "AgBi3O2(PO4)2", "space_group": "P1", "property": "surface energy and band edges", "of": {"face": "(1 0 -2)", "terminations": ["O, with O at 0.11 Å, O at 0.23 Å, O at 0.38 Å and O at 0.62 Å beneath it as cut", "O, with 2 O at 0.15 Å beneath it as cut"]}, "method": {"name": "r²SCAN on a slab", "program": "dft"}, "notes": ["The cut breaks 8.6 Bi–O (2.28 to 2.57 Å) and 2.9 Ag–O (2.27 to 2.31 Å) bonds per nm², for the two new faces together.", "The slab's two sides differ, so its energy and stress are their means, and any pair of numbers is in the order of the terminations.", "The slab is bare and stoichiometric. A learned potential (PET-OMat) chose its cut.", "The values leave out spin–orbit coupling.", "The remaining notes are on the crystal's structure and ground state.", "r²SCAN puts Cu's and Ag's filled d levels too high, so such a compound's gap is typically 0.8 to 1.5 eV too narrow, and can close.", "With spin–orbit coupling a gap in r²SCAN is usually too narrow, so it needn't be nearer the real one than the gap without."], "caution": "Some of these results are doubtful; see the notes after them.", "values": {"mean_surface_energy_J_per_m2": null, "ionisation_energy_eV": null, "electron_affinity_eV": null}, "structure": {"cell": {"a": 5.673, "b": 6.636, "c": 6.885, "alpha": 105.64, "beta": 109.56, "gamma": 99.34}, "sites": [["Ag", "1a", 0, 0, 0], ["Bi", "1a", 0.18, 0.5857, 0.072], ["Bi", "1a", 0.4304, 0.1922, 0.7336], ["Bi", "1a", 0.7499, 0.4104, 0.327], ["P", "1a", 0.3911, 0.6506, 0.6555], ["P", "1a", 0.8098, 0.9665, 0.4295], ["O", "1a", 0.2112, 0.6411, 0.4251], ["O", "1a", 0.2132, 0.5123, 0.7303], ["O", "1a", 0.3527, 0.3189, 0.064], ["O", "1a", 0.5036, 0.8876, 0.8157], ["O", "1a", 0.5965, 0.0818, 0.4408], ["O", "1a", 0.6054, 0.5406, 0.6436], ["O", "1a", 0.6696, 0.7254, 0.2754], ["O", "1a", 0.8249, 0.3502, 0.0138], ["O", "1a", 0.9751, 0.0839, 0.3334], ["O", "1a", 0.9912, 0.9746, 0.6555]], "relaxed_in": "r²SCAN", "starting_structure": "a guess, made by putting other elements into another crystal's structure, and relaxing or resizing it with learned potentials", "slab": {"atoms": 96, "thickness_A": 19.5, "surface_cell": {"a": 6.64, "b": 10.9, "gamma": 74.4}}}, "ground_state": {"method": "r²SCAN", "program": "dft", "energy_above_hull_meV_per_atom": 5, "magnetic_order": "none"}, "notes_on_the_results": {"notes": ["As cut, the slab has an electric field inside, from a polar cut or from charge that passes between its sides, and it wasn't relaxed. Another termination of this face needn't have one. Such a field tilts a slab's levels, and makes its energy depend on its thickness. So its figures are unreliable, and none is given as a value."], "on_the_method": {"known_error": "None applies, since it gives no value."}}, "run_times": {"this_property": ["The learned potential PET-OMat, first guess at the structure, which DFT may not use (16 atoms): 11 s on 4 vCPUs (AMD EPYC).", "The learned potential PET-OMat, screening and relaxations of candidate slabs, 5 runs (at most 128 atoms): from 2.2 min (1 face) to 12 min (16 faces) on 16 vCPUs, summing to 23 min.", "r²SCAN single point, 18 runs: from 6 s (32 atoms, 24 k-points) to 7.3 min (96 atoms, 40 k-points, cell with vacuum) on 16 vCPUs, summing to 29 min.", "r²SCAN single point, 6 runs: from 25 s (16 atoms, 48 k-points) to 33 s (16 atoms, 64 k-points) on 4 vCPUs (Intel Xeon), summing to 2.9 min.", "r²SCAN relaxation in a fixed cell, 2 runs (9 k-points, cell with vacuum): 47 s (32 atoms, 10 steps) and 71 s (48 atoms, 9 steps) on 16 vCPUs (Intel Xeon).", "r²SCAN single point with band energies (48 atoms, 16 k-points, bands at 29 k-points, cell with vacuum): 90 s on 16 vCPUs (Intel Xeon).", "r²SCAN single point with band energies, 2 runs (16 atoms, bands at 1 k-point): 22 s (48 k-points) and 23 s (36 k-points) on 4 vCPUs (Intel Xeon).", "HSE06 single point with band energies (16 atoms, 48 k-points, bands at 3 k-points): 52 s on 16 vCPUs (Intel Xeon).", "HSE06 single point (32 atoms, 6 k-points, cell with vacuum): 27 s on 16 vCPUs (AMD EPYC).", "Together these used 15 vCPU-hours.", "These runs were for 7 cuts of its faces together."]}}